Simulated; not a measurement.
{"subject": "Segregation of C to the Σ5 (001) twist boundary of Ir (fcc)", "series": ["Guests at the Σ5 (001) twist boundary of Ir (fcc), in which the guest changes", "C at the grain boundaries of Ir (fcc), in which the boundary changes", "C at the Σ5 (001) twist boundary of fcc metals, in which the host changes"], "method": "Plane-wave PAW r²SCAN, at a cutoff of 570 eV, with no spin–orbit coupling, zero-point energy or entropy. The periodic cell has 140 sites and one guest for every 0.74 nm² of the boundary, 8.6 Å from its images. Its size is fixed, and its second boundary, whose atoms are held, is 13.7 Å away. The learned potential PET-MAD proposed forms at the boundary from 88 starts. r²SCAN relaxed 13 of those forms, mostly the likeliest to be lowest. The perfect crystal, in a cell of 108 sites, was searched likewise. The starts had the guest both on sites and in holes, and an atom that it replaces goes to the perfect crystal. One of the forms at the boundary came instead from our search for this guest's hops. The boundary has more symmetry than the whole cell, so some of the forms that were relaxed may be near copies. Only the lowest of any that match is listed. A guest beside a vacancy wasn't tried, and a large one may lie lower there. Relaxations ran to 0.015 eV/Å, looser than the program's default, on 5 k-points with a Gaussian smearing of 0.25 eV. Each energy is a single point on 28 k-points, at a smearing of 0.15 eV, with a search for lower electronic states, extrapolated to no smearing. In those the program solves a few k-points and interpolates to the rest, which isn't its default, and the search's trials take a coarser mesh. The other cells' meshes are about as dense. The other methods are such single points on r²SCAN's lowest structures, scaled to their own volume of Ir: PBEsol (390 eV, lengths × 0.9959) and RPBE (390 eV, lengths × 1.011). Neighbours are an element's atoms up to 1.25 times as far as its nearest. A segregation energy is a form's energy less that of the guest's lowest form in the perfect crystal, so a negative one means that the boundary binds it. Whether the guest would dissolve or precipitate isn't tested.", "known_errors": "In our tests on 14 cases in metals, twice the area moved the lowest segregation energy by 0.04 eV on average (6% of the mean size, and at most 0.20 eV), and the change in the work of separation by 0.05 eV on average (5% of the mean size, and at most 0.39 eV). Harder searches on other potentials found a form over 0.05 eV lower, in the bulk or at the boundary, in none of 40 random cases, and on the faces in 1 of 40.", "lab_check": "This sort missed its lab check, of segregation energies in metals. Differences between guests' enthalpies in one metal were off by 0.43 eV, or 139% of their measured size. The median of three of our higher-energy boundaries stood for a polycrystal. Ours is the lowest site's energy at 0 K, while a measurement is made hot, and averages over many sites.", "clean_boundary": {"method": "r²SCAN", "crystal": "fcc", "sigma": 5, "disorientation_deg": 36.87, "energy_J_m2": 1.34, "excess_volume_A": 0.26, "work_of_separation_J_m2": 4.97, "roomiest_hole_radius_A": 2.02, "roomiest_hole_radius_in_the_bulk_A": 1.92, "repeat_in_coincidence_cells": 1, "found_by": "A search of 1,067 trials on interatomic potentials, ranked by the learned PET-MAD, varied the grains' slide, the boundary's number of atoms and its repeat, at the crystal's composition. r²SCAN relaxed the lowest candidates, and this is the lowest of those that ended soundly, or the simplest that ties with it."}, "doubts": ["Some of these results are doubtful; see the notes after them."], "in_the_perfect_crystal": [{"form": "interstitial", "r²SCAN": {"nearest_site_of_the_clean_cell_A": 1.92, "guest_to_neighbours_A": {"Ir": [2.03, 2.03, 2.03, 2.03, 2.03, 2.03]}, "guest_Voronoi_volume_A3": 8.4, "largest_move_of_the_host_A": 0.11, "guest_Bader_charge_e": -0.67}}, {"form": "off its site, with one Ir site left empty 1.9 Å away", "r²SCAN": {"site_without_the_guest": {"neighbours": "12 Ir at a mean 2.72 Å", "Voronoi_volume_A3": 14.2}, "guest_off_that_site_A": 1.86, "guest_to_neighbours_A": {"Ir": [1.99, 1.99, 1.99, 1.99, 2.05]}, "guest_Voronoi_volume_A3": 11.3, "largest_move_of_the_host_A": 0.08, "guest_Bader_charge_e": -0.59, "above_the_lowest_eV": 0.56}}], "at_the_boundary": [{"form": "interstitial, on the plane", "r²SCAN": {"nearest_site_of_the_clean_cell_A": 1.8, "guest_to_neighbours_A": {"Ir": [1.92, 1.93, 1.93, 1.93]}, "guest_Voronoi_volume_A3": 11.1, "largest_move_of_the_host_A": 0.15, "guest_Bader_charge_e": -0.52, "segregation_energy_eV": -1.21}}, {"form": "interstitial, 0.5 Å from the plane", "r²SCAN": {"nearest_site_of_the_clean_cell_A": 1.93, "guest_to_neighbours_A": {"Ir": [2.0, 2.03, 2.07, 2.07, 2.1]}, "guest_Voronoi_volume_A3": 9.4, "largest_move_of_the_host_A": 0.11, "guest_Bader_charge_e": -0.59, "segregation_energy_eV": -1.1}}, {"form": "interstitial, 0.5 Å from the plane", "r²SCAN": {"nearest_site_of_the_clean_cell_A": 1.93, "guest_to_neighbours_A": {"Ir": [2.0, 2.03, 2.07, 2.07, 2.11, 2.5]}, "guest_Voronoi_volume_A3": 9.4, "largest_move_of_the_host_A": 0.11, "guest_Bader_charge_e": -0.6, "segregation_energy_eV": -1.09}}], "lowest_form": {"segregation_energy_eV": {"r²SCAN": -1.21, "RPBE": -1.03}, "agreement": "The methods agree on the sign. In r²SCAN and RPBE the boundary binds the guest. They span 0.18 eV, or 15% of the largest."}, "cohesion": {"method": "The cell is parted at the weakest cut that was found for the clean boundary (others may be as weak) by 13 Å of vacuum, with a dipole correction, and relaxed. The change in the work of separation is the guest's energy on the faces less that in its lowest form at the boundary (Rice and Wang's measure), so a positive one strengthens it and a negative one embrittles it. This is ideal brittle parting, with no plasticity, and it matters only as far as the guest gathers there. r²SCAN relaxed 3 of the potential's forms on the faces.", "lab_check": "This sort passed its lab check, of the sign of a guest's effect on cohesion in metals. Most of those measurements are loose, and the size of the change is unchecked.", "with_the_guest_in_its_lowest_form_on_or_just_under_either_face": {"form": "added, 0.6 Å beyond the outermost plane of a face", "r²SCAN": {"guest_to_neighbours_A": {"Ir": [2.03, 2.03, 2.03, 2.03, 2.51]}, "largest_move_of_the_host_A": 0.1, "guest_Bader_charge_e": -0.62, "change_in_work_function_eV": 0.04, "segregation_energy_eV": -3.02}, "change_in_work_of_separation_eV_per_guest": {"r²SCAN": -1.81, "RPBE": -1.65}, "at_this_coverage": {"r²SCAN": {"J_m2": -0.39, "percent_of_the_clean_work": -7.9}}, "agreement": "The methods agree on the sign. In r²SCAN and RPBE it lowers the work of separation of the boundary. They span 0.16 eV, or 9% of the largest."}, "with_the_guest_left_where_that_cut_finds_it": {"form": "added, 1.2 Å beyond the outermost plane of a face", "r²SCAN": {"guest_to_neighbours_A": {"Ir": [1.83, 1.83]}, "largest_move_of_the_host_A": 0.21, "guest_Bader_charge_e": -0.37, "change_in_work_function_eV": 0.08, "segregation_energy_eV": -1.97}, "change_in_work_of_separation_eV_per_guest": {"r²SCAN": -0.75, "RPBE": -0.68}, "at_this_coverage": {"r²SCAN": {"J_m2": -0.16, "percent_of_the_clean_work": -3.3}}, "agreement": "The methods agree on the sign. In r²SCAN and RPBE it lowers the work of this parting, which isn't the easiest. They span 0.07 eV, or 9% of the largest."}}, "structure": {"about": "The lowest form at the boundary, relaxed in r²SCAN, in Å, from the guest outwards. The boundary is normal to z.", "cell": [[6.079, 6.079, 0.0], [-6.079, 6.079, 0.0], [-1.223, -2.433, 27.438]], "atoms": "C 0.00 0.00 0.00; Ir 1.37 -0.62 1.20; Ir -1.38 0.62 1.20; Ir -0.61 1.37 -1.20; Ir 0.62 -1.37 -1.20; Ir -3.07 -0.02 -0.89; Ir 0.02 3.08 0.89; Ir -0.02 -3.08 0.89; Ir 3.08 0.02 -0.88; Ir 2.45 1.81 1.18; Ir -1.81 -2.46 -1.18; Ir -2.46 -1.81 1.17; Ir 1.82 2.46 -1.18; Ir 0.60 1.24 3.03; Ir -1.24 -0.61 -3.03; Ir -0.61 -1.24 3.03; Ir 1.24 0.61 -3.03; Ir 3.65 -1.82 1.18; Ir -1.81 3.66 -1.18; Ir 1.83 -3.66 -1.18; Ir -3.66 1.82 1.18; Ir 1.82 -2.45 3.04; Ir -2.45 1.82 -3.04; Ir -1.83 2.45 3.04; Ir 2.46 -1.82 -3.04; Ir 3.06 0.00 3.08; Ir 0.00 3.06 -3.08; Ir 0.00 -3.06 -3.08; Ir -3.06 0.00 3.08; Ir 4.85 0.59 1.17; Ir -0.59 -4.85 -1.18; Ir 0.60 4.85 -1.18; Ir -4.86 -0.59 1.18; Ir 1.80 3.65 3.00; Ir -3.64 -1.81 -3.01; Ir -1.81 -3.65 3.01; Ir 3.65 1.81 -3.01; Ir 1.20 -0.60 4.94; Ir -0.60 1.20 -4.94; Ir 0.61 -1.20 -4.95; Ir -1.21 0.60 4.95; Ir -4.85 0.60 -3.02; Ir -0.61 4.85 3.02; Ir 4.86 -0.60 -3.02; Ir 0.60 -4.86 3.02; Ir -0.01 3.04 4.94; Ir 0.00 -3.04 4.94; Ir 2.43 1.83 4.94; Ir -1.83 -2.43 -4.95; Ir -3.04 0.00 -4.95; Ir -2.44 -1.84 4.94; Ir 1.84 2.43 -4.95; Ir 3.04 0.00 -4.95; Ir 3.64 -1.82 4.97; Ir -1.82 3.64 -4.97; Ir -3.65 1.82 4.97; Ir 1.83 -3.64 -4.97; Ir -4.89 -0.61 4.96; Ir 0.62 4.88 -4.97; Ir -0.61 -1.22 6.87; Ir -1.22 -0.62 -6.87; Ir 0.61 1.23 6.87; Ir 1.22 0.62 -6.87; Ir 5.47 1.20 -4.97; Ir -1.20 -5.47 4.97; Ir 1.82 -2.42 6.87; Ir -2.41 1.82 -6.88; Ir 2.42 -1.82 -6.87; Ir 0.00 -3.04 -6.87; Ir 0.00 3.04 -6.87; Ir -1.83 2.42 6.87; Ir 3.04 -0.01 6.88; Ir -3.04 -0.01 6.88; Ir -1.84 -3.66 6.87; Ir 3.67 1.82 -6.87; Ir -4.26 -2.43 6.86; Ir 2.42 4.25 -6.87; Ir 0.61 -4.85 6.88; Ir -4.85 0.62 -6.88; Ir -0.61 4.86 6.88; Ir 4.86 -0.62 -6.88; Ir -0.60 1.20 -8.79; Ir 0.61 -1.20 -8.79; Ir 1.22 -0.60 8.79; Ir -1.22 0.61 8.80; Ir -0.01 -3.04 8.79; Ir -0.01 3.04 8.79; Ir 2.43 1.81 8.79; Ir -3.03 0.00 -8.79; Ir -2.42 -1.83 8.79; Ir 3.04 0.00 -8.79; Ir -1.83 -2.43 -8.79; Ir 1.84 2.43 -8.79; Ir -1.83 3.65 -8.79; Ir -3.65 1.81 8.79; Ir 1.84 -3.64 -8.79; Ir 3.66 -1.83 8.79; Ir -4.86 -0.60 8.79; Ir 0.61 4.87 -8.79; Ir 5.48 1.21 -8.79; Ir -1.22 -5.47 8.80; Ir -0.61 -1.21 10.72; Ir -1.22 -0.61 -10.72; Ir 0.59 1.21 10.73; Ir 1.23 0.61 -10.72; Ir 1.82 -2.43 10.68; Ir 0.00 -3.04 -10.69; Ir 0.00 3.04 -10.69; Ir -1.82 2.42 10.73; Ir -2.43 1.81 -10.73; Ir 2.44 -1.81 -10.73; Ir -3.03 0.00 10.73; Ir 3.05 0.00 10.73; Ir 3.65 1.81 -10.73; Ir -1.82 -3.66 10.73; Ir -4.26 -2.43 10.69; Ir -4.85 0.61 -10.72; Ir 4.85 -0.61 -10.72; Ir 0.59 -4.86 10.73; Ir -0.61 4.87 10.72; Ir 2.44 4.27 -10.73; Ir 0.60 -1.23 -12.55; Ir -0.59 1.23 -12.55; Ir 1.23 -0.62 12.55; Ir -1.81 -2.44 -12.55; Ir 1.81 2.44 -12.55; Ir 2.42 1.84 12.55; Ir 0.02 -3.03 12.55; Ir -2.45 -1.84 12.55; Ir 0.02 3.05 12.55; Ir -1.22 0.61 12.85; Ir -1.81 3.63 -12.55; Ir 1.81 -3.63 -12.55; Ir 3.63 -1.84 12.55; Ir -3.66 1.84 12.55; Ir -3.04 0.00 -12.86; Ir 3.04 0.00 -12.86; Ir 0.60 4.85 -12.55; Ir -4.85 -0.62 12.55; Ir 5.49 1.23 -12.55; Ir -1.22 -5.47 12.85"}, "notes_on_the_results": {"doubts": ["In PBEsol, at the boundary, there's no value. Another form or spin state lies over 0.05 eV below r²SCAN's lowest there, in that method."]}, "run_times": ["relaxations with the learned potential PET-MAD, which propose the guest's sites, 4 runs (108 to 140 atoms): 80 to 366 s each on 16 vCPUs (AMD EPYC, Intel Xeon).", "r²SCAN relaxation, 4 runs (108 to 109 atoms): 135 to 255 s each on 8 vCPUs (AMD EPYC).", "r²SCAN single point, with a search for lower electronic states, in the DFT code (108 atoms): 302 s on 16 vCPUs (AMD EPYC).", "r²SCAN single point, with a search for lower electronic states, in the DFT code, 9 runs (108 to 141 atoms): 42 to 82 s each on one H200.", "PBEsol stresses of the perfect crystal, for its lattice, in the DFT code (1 atoms): 5 s on 16 vCPUs (AMD EPYC).", "PBEsol single point, with a search for lower electronic states, in the DFT code, 4 runs (109 to 141 atoms): 22 to 37 s each on one H100.", "PBEsol single point, with a search for lower electronic states, in the DFT code, 3 runs (108 to 140 atoms): 19 to 36 s each on one H200.", "RPBE stresses of the perfect crystal, for its lattice, in the DFT code (1 atoms): 5 s on 16 vCPUs (AMD EPYC).", "RPBE single point, with a search for lower electronic states, in the DFT code, 4 runs (108 to 140 atoms): 21 to 35 s each on one H200.", "r²SCAN relaxation, 3 runs (140 atoms): 12 to 24 s each on one H200.", "r²SCAN relaxation, 12 runs (140 to 141 atoms): 331 to 494 s each on 16 vCPUs (AMD EPYC, Intel Xeon).", "r²SCAN relaxation, 6 runs (139 to 141 atoms): 14 to 23 s each on one H100.", "r²SCAN single point, with a search for lower electronic states, in the DFT code, 3 runs (141 atoms): 58 to 98 s each on one H100.", "RPBE single point, with a search for lower electronic states, in the DFT code, 3 runs (141 atoms): 36 to 40 s each on one H100."]}